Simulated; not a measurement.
{"film": "amorphous Ga–Zn oxide (Ga:Zn = 1:2)", "defect": "an oxygen vacancy", "series": "Oxygen vacancies in amorphous Ga–Zn oxide (Ga:Zn = 1:2), from site to site", "method": "Plane-wave PAW DFT in our DFT code, at the one k-point (¼, ¼, ¼) and at the film's own fixed lattice. r²SCAN found the structures, with the middle of a smooth cutoff at 330 eV in the searches and then at 540 eV. HSE06, DD-PBE0 and HISS are single points at those structures, at 510 eV. DD-PBE0 has 1/ε∞ = 0.302 of exact exchange, by the film's calculated ε∞, and HISS is a double range-separated hybrid. An even number of electrons was relaxed without spin, and then tested for a lower magnetic state in r²SCAN, but in the hybrids only at saddles with a narrow gap. \"HSE06, relaxed\" is no single point, but has each structure converged again in HSE06. At each charge DFT relaxed starting structures about the site, and for a full shell that stayed there a learned potential proposed more. The lowest form at the site was taken, which needn't be the lowest in the cell. Where hops were searched, it then settled, step by step, into any lower minimum that it reaches with its electrons kept, either over less than 0.2 eV or, if that minimum is no hop away, by a way no higher than its lowest hop. Values are for the settled form unless they say otherwise. A vacancy lies at that O site of the perfect film which is left over when all O are matched to those by the least movement, so it can move while trapped electrons stay on some of the same metals. An ionised one often settles at another site, and its main level then includes that move. Annealing, which wasn't done, would let an ionised one find lower sites and the glass close up further about it, and so raise its levels. A hop moves an O or H by over 1.5 Å to another site, or changes what an H is bonded to. It keeps any trapped electrons at every minimum and saddle on its way, and in r²SCAN has a barrier back of at least 0.15 eV. Its barrier is r²SCAN's highest saddle over the start, with no zero-point energy or correction for images. Where it has several, those within 0.1 eV of that one were tested too, and some lower ones, as where its prefactor is large. Its rate adds the waiting time over any of them that lengthens the wait by a quarter or more in some method. An untested one may still be the slowest. A rate is along that one way, and counts no time in any minimum but the start. A hop's end may fall further. A single hop may be undone, so these aren't the activation energies of diffusion. Climbing-image nudged elastic bands (NEBs) ran towards the likeliest neighbouring minima. A saddle was sought at each hump, and any that converged was relaxed down both sides, until saddles, or NEBs with no hump, joined the two ends, or a few rounds had run. The lowest hops found are given, with each sort of end in turn. Rates are from harmonic transition-state theory with quantum modes and no thermal expansion, times Skodje and Truhlar's tunnelling factor for a parabolic barrier. A prefactor is one saddle's rate divided by exp(−barrier/kT), so it includes the zero-point energy, which the barrier leaves out. Every method's rate has r²SCAN's prefactor, in which any other mode within 15 cm⁻¹ of zero counts as 15. The modes are the whole cell's, at the lower cutoff. Structures and charges are r²SCAN's. In, Ga and Zn count as bonded to O within 2.65, 2.35 and 2.5 Å, and to H within 2.45, 2.2 and 2.25. A bond to O is broken or made if it passes that by 0.15 Å on both sides. Coordinates are in Å from the O, the vacant site, the H or the middle of two H.", "film's_making": "The film is modelled by 7 cubic, periodic and stoichiometric cells of 156 atoms, with no surface and no hydrogen of their own. A learned potential cooled each from a melt, at 30 K/ps from 1,900 to 700 K, at no pressure. Most compositions were cooled more slowly, but those like this one then tend to crystallise. 1 more of this film's cells was dropped for beginning to crystallise. r²SCAN relaxed the cells to zero pressure, though a cube keeps a shear stress of about 1 GPa, and aged them: it put a vacancy (neutral, and +2) or a proton at each O, or a hydride beside each metal atom, relaxed, undid that and relaxed again, and kept any form that was over 0.04 eV lower with no O–O or metal–metal bond. A wider search can still find lower ones. A sputtered or ALD film isn't made so, and its structure may differ.", "known_errors": "At 34 sites r²SCAN's search was repeated with twice the effort and another seed. Of their 50 lowest barriers, 37 stayed within 0.05 eV. The rest moved by a median of 24%, and three several-fold, mostly as the defect began in another form. At the full cutoff and with opposite finite differences, 12 hops' r²SCAN prefactors moved by 0.08 of a decade (root mean square; 20%), but the harmonic approximation itself wasn't tested. Converged again in cells eight times as large, in r²SCAN at the lower cutoff, 61 barriers moved by 0.10 eV (root mean square; 12% of their mean), and most where the defect rearranges the film widely. Nine more had saddles whose filled level lay over r²SCAN's conduction edge or within 0.3 eV of it, and at least four of those ionised. Even with their electrons kept at the defect, the nine fell by 25% on average (17% in HSE06 at those structures), and two by over 75%. At the same structures, 31 r²SCAN barriers differed in VASP by 0.05 eV (root mean square; 6%). Against the RPA at the same structures, 36 barriers of defects with H were on average 12% lower in r²SCAN, and 7 to 8% in HSE06 and DD-PBE0, while HISS's scattered by 12%. For 24 of bare vacancies, the root mean square difference was 5% in HSE06 and DD-PBE0, 10% in r²SCAN and 14% in HISS. ", "lab_check": "We found no measured barrier or rate that is known to be this defect's, so these values are unchecked. Models of films' anneals and transistors' drift that were built on like calculations have missed their tests against measurements.", "cell": {"atoms": "Ga24 Zn48 O84", "side_Å": 12.56, "film's_density_g/cm³": 5.14}, "site": "cell 1, site 154 (Ga2Zn), an O that was chosen at random, apart from its cell's others", "charges": [{"charge": "+2", "start": {"vacant_O_site_in_the_perfect_film,_which_isn't_the_chosen_one": {"its_metals_(and_how_many_O_each_has)": "Zn at 1.94 Å (4 O), Zn at 2.00 Å (4 O), Zn at 2.07 Å (5 O), Zn at 2.13 Å (4 O)", "Bader_charge_e": -1.27, "electron's_potential_energy_over_the_mean_at_O_eV": 0.11}}, "search": "21 relaxations at neighbouring places, 74 NEBs and 95 saddles", "hops": [{"hop": "the vacancy moves", "saddles_on_the_way": 2, "film's_change": {"furthest_move": "O by 2.47 Å", "move_over_0.5_Å": "4 O, 6 Zn and 1 Ga", "bonds_broken": "2 Ga–O and 8 Zn–O", "bonds_made": "1 Ga–O and 8 Zn–O"}, "saddle": {"its_unstable_mode_moves_most": "Ga", "moving_O's_metals": "Zn at 1.87 Å (4 O), Zn at 1.93 Å (5 O), Zn at 1.95 Å (4 O)", "atoms_within_3.5_Å_of_the_moving_O_xyz": "O 0.00 0.00 0.00; Zn -0.90 -0.31 1.61; Zn -0.71 1.24 -1.29; Zn 0.30 -1.37 -1.35; Ga 1.89 0.82 1.38; O 0.35 1.16 2.34; O -1.51 -0.95 -2.12; O 2.47 -0.91 1.21; O 0.73 1.41 -2.58; O 2.02 2.24 0.29; O -1.11 2.87 -0.20; O -0.05 -2.04 2.34; Zn 0.30 2.89 1.09; O 1.97 -1.29 -2.29; O -0.17 -3.18 -0.89; Zn -2.33 -2.33 -1.10", "imaginary_wavenumber_cm⁻¹": 82}, "end": {"metals_about_the_emptied_site": "GaZn3"}, "end_over_the_start_eV": {"r²SCAN": 0.07, "HSE06": -0.01, "DD-PBE0": -0.03, "HISS": -0.18, "HSE06, relaxed": 0.0}, "barrier_eV": {"r²SCAN": 1.03, "HSE06": 1.0, "DD-PBE0": 0.96, "HISS": 0.82, "HSE06, relaxed": 1.01}, "barrier's_range_across_methods": {"eV": 0.22, "percent_of_their_mean": 22}, "zero-point_change_eV": 0.03, "rates": {"100 °C": {"prefactor_THz": 3.5, "log10_of_the_rate_per_second": {"r²SCAN": -1.4, "HSE06": -0.9, "DD-PBE0": -0.5, "HISS": 1.5, "HSE06, relaxed": -1.1}, "range_in_decades": 2.9}, "250 °C": {"prefactor_THz": 4.8, "log10_of_the_rate_per_second": {"r²SCAN": 2.7, "HSE06": 3.1, "DD-PBE0": 3.4, "HISS": 4.8, "HSE06, relaxed": 2.9}, "range_in_decades": 2.1}, "400 °C": {"prefactor_THz": 5.5, "log10_of_the_rate_per_second": {"r²SCAN": 5.0, "HSE06": 5.3, "DD-PBE0": 5.5, "HISS": 6.6, "HSE06, relaxed": 5.2}, "range_in_decades": 1.6}}}, {"hop": "the vacancy moves", "saddles_on_the_way": 3, "film's_change": {"furthest_move": "Zn by 2.51 Å", "move_over_0.5_Å": "4 Zn, 8 O and 2 Ga", "bonds_broken": "2 Ga–O and 9 Zn–O", "bonds_made": "1 Ga–O and 8 Zn–O"}, "saddle": {"its_unstable_mode_moves_most": "O", "moving_O's_metals": "Zn at 1.86 Å (4 O), Zn at 1.88 Å (4 O)", "imaginary_wavenumber_cm⁻¹": 166}, "end": {"metals_about_the_emptied_site": "GaZn3"}, "end_over_the_start_eV": {"r²SCAN": 0.38, "HSE06": 0.38, "DD-PBE0": 0.37, "HISS": 0.27, "HSE06, relaxed": 0.38}, "barrier_eV": {"r²SCAN": 1.05, "HSE06": 1.11, "DD-PBE0": 1.15, "HISS": 1.15, "HSE06, relaxed": 1.12}, "barrier's_range_across_methods": {"eV": 0.1, "percent_of_their_mean": 9}, "zero-point_change_eV": -0.02, "rates": {"100 °C": {"prefactor_THz": 16.0, "log10_of_the_rate_per_second": {"r²SCAN": -1.0, "DD-PBE0": -2.4, "HISS": -2.3, "HSE06, relaxed": -1.9}, "range_in_decades": 1.4}, "250 °C": {"prefactor_THz": 16.0, "log10_of_the_rate_per_second": {"r²SCAN": 3.1, "HSE06": 2.5, "DD-PBE0": 2.1, "HISS": 2.2, "HSE06, relaxed": 2.4}, "range_in_decades": 1.0}, "400 °C": {"prefactor_THz": 16.0, "log10_of_the_rate_per_second": {"r²SCAN": 5.4, "HSE06": 4.9, "DD-PBE0": 4.6, "HISS": 4.6, "HSE06, relaxed": 4.8}, "range_in_decades": 0.8}}}, {"hop": "the vacancy moves", "saddles_on_the_way": 3, "film's_change": {"furthest_move": "O by 3.58 Å", "move_over_0.5_Å": "7 O, 6 Zn and 1 Ga", "bonds_broken": "1 Ga–O and 10 Zn–O", "bonds_made": "1 Ga–O and 10 Zn–O"}, "saddle": {"its_unstable_mode_moves_most": "O", "moving_O's_metals": "Zn at 1.91 Å (4 O), Zn at 1.92 Å (4 O), Zn at 1.93 Å (4 O)", "imaginary_wavenumber_cm⁻¹": 52}, "end": {"metals_about_the_emptied_site": "GaZn2"}, "end_over_the_start_eV": {"r²SCAN": -0.62, "HSE06": -0.6, "DD-PBE0": -0.57, "HISS": -0.62, "HSE06, relaxed": -0.59}, "barrier_eV": {"r²SCAN": 1.08, "HSE06": 1.07, "DD-PBE0": 1.05, "HISS": 0.93, "HSE06, relaxed": 1.07}, "barrier's_range_across_methods": {"eV": 0.15, "percent_of_their_mean": 14}, "zero-point_change_eV": 0.01, "rates": {"100 °C": {"prefactor_THz": 74.0, "log10_of_the_rate_per_second": {"r²SCAN": -0.7, "HSE06": -0.5, "DD-PBE0": -0.3, "HISS": 1.3, "HSE06, relaxed": -0.6}, "range_in_decades": 2.0}, "250 °C": {"prefactor_THz": 95.0, "log10_of_the_rate_per_second": {"r²SCAN": 3.6, "HSE06": 3.7, "DD-PBE0": 3.8, "HISS": 5.0, "HSE06, relaxed": 3.6}, "range_in_decades": 1.4}, "400 °C": {"prefactor_THz": 110.0, "log10_of_the_rate_per_second": {"r²SCAN": 6.0, "HSE06": 6.1, "DD-PBE0": 6.2, "HISS": 7.0, "HSE06, relaxed": 6.0}, "range_in_decades": 1.1}}}]}, {"charge": "0", "start": {"vacant_O_site_in_the_perfect_film": {"its_metals_(and_how_many_O_each_has)": "Ga at 1.86 Å (4 O), Ga at 1.87 Å (4 O), Zn at 2.00 Å (4 O)", "Bader_charge_e": -1.31, "electron's_potential_energy_over_the_mean_at_O_eV": -0.53}, "trapped_electrons": {"of_the_highest_filled_level": "Ga with 3 O has 18% (and gains 0.61 e), Ga with 4 O has 17% (and gains 0.56 e)", "closest_of_those_metals": "Ga–Ga at 2.56 Å, against 3.10 in the perfect film"}}, "search": "13 relaxations at neighbouring places, 25 NEBs and 24 saddles", "hops": [{"hop": "the vacancy moves", "saddles_on_the_way": 1, "film's_change": {"furthest_move": "O by 2.37 Å", "move_over_0.5_Å": "2 O and 5 Zn", "bonds_broken": "7 Zn–O", "bonds_made": "1 Ga–O and 5 Zn–O"}, "saddle": {"its_unstable_mode_moves_most": "O", "moving_O's_metals": "Zn at 1.93 Å (4 O), Ga at 1.97 Å (4 O), Zn at 2.00 Å (4 O)", "imaginary_wavenumber_cm⁻¹": 203}, "end": {"trapped_electrons": {"of_the_highest_filled_level": "Zn with 2 O has 23% (and gains 0.75 e), Zn with 3 O has 13% (and gains 0.28 e), Zn with 3 O has 9% (and gains 0.18 e)", "closest_of_those_metals": "Zn–Zn at 2.54 Å, against 2.94 in the perfect film"}, "metals_about_the_emptied_site": "Zn4"}, "end_over_the_start_eV": {"r²SCAN": -0.33, "HSE06": -0.33, "DD-PBE0": -0.3, "HISS": -0.29, "HSE06, relaxed": -0.33}, "barrier's_range_across_methods": {"eV": 0.66, "percent_of_their_mean": 46}, "zero-point_change_eV": -0.1, "rates": {"100 °C": {"prefactor_THz": 1600.0, "log10_of_the_rate_per_second": {"DD-PBE0": -5.3, "HISS": -9.2}, "range_in_decades": 3.9}, "250 °C": {"prefactor_THz": 1100.0, "log10_of_the_rate_per_second": {"DD-PBE0": 0.5, "HISS": -2.3}, "range_in_decades": 2.8}, "400 °C": {"prefactor_THz": 960.0, "log10_of_the_rate_per_second": {"DD-PBE0": 3.6, "HISS": 1.5}, "range_in_decades": 2.2}}, "notes": ["At the saddle, in r²SCAN, HSE06 and relaxed HSE06, the highest filled level lies over the conduction edge or within 0.3 eV of it, so in a larger cell the band may take its electrons."]}]}], "note_on_the_runs": "A run of rough relaxations has up to four, with the time of all and the steps of the longest.", "run_times": ["rough r²SCAN relaxations of a search, in our DFT code, 11 runs (155 atoms): 84 to 1,460 s each on 4 vCPUs (AMD EPYC, Intel Xeon).", "rough r²SCAN bands, with their saddles and descents, in our DFT code, 73 runs (155 atoms): 141 to 5,534 s each on 4 vCPUs (AMD EPYC, Intel Xeon).", "rough r²SCAN bands, with their saddles and descents, in our DFT code, 26 runs (155 atoms): 126 to 1,807 s each on 8 vCPUs (AMD EPYC, AMD EPYC 9755, Intel Xeon).", "r²SCAN saddle search and single point, in our DFT code, 2 runs (155 atoms): 14 to 15 s each on one H100.", "single points in HSE06, DD-PBE0, HISS, with the search for lower states, in our DFT code, 8 runs (155 atoms): 34 to 111 s each on one H100.", "HSE06 saddle search and single point, in our DFT code, 4 runs (155 atoms): 23 to 36 s each on one H100.", "r²SCAN relaxation and single point, in our DFT code, 2 runs (155 atoms): 12 s each on one H100.", "HSE06 relaxation and single point, in our DFT code, 4 runs (155 atoms): 19 to 21 s each on one H100.", "the whole cell's rough r²SCAN force constants, by finite differences, in our DFT code, 7 runs (155 atoms): 140 to 181 s each on one H100.", "r²SCAN saddle search and single point, in our DFT code, 2 runs (155 atoms): 241 to 253 s each on 8 vCPUs (AMD EPYC, Intel Xeon).", "r²SCAN relaxation and single point, in our DFT code, 2 runs (155 atoms): 145 to 495 s each on 8 vCPUs (AMD EPYC, Intel Xeon).", "single points in r²SCAN, HSE06, DD-PBE0, HISS, with the search for lower states, in our DFT code, 2 runs (155 atoms): 45 to 71 s each on one H100."]}